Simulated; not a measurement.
{"material": "Cmcm Ca₃VN₃(001) on I4/m Ga₂Te₅(101)", "family": "junctions of semiconductors and insulators", "design": {"substrate": "Ga2Te5", "film": "Ca3VN3", "fit": 1}, "method": "One abrupt interface between two stoichiometric slabs in vacuum, at 0 K, with the film strained to the substrate. Indices are on the axes of each space group's standard setting. Each crystal was relaxed beforehand in r²SCAN+rVV10 in VASP. The learned potential PET-MAD ranked its faces and endings, and with D3 chose the arrangement, and but for magnetic metals and some other magnets set the film's thinning and inner displacements and each slab's far face, which DFT holds as they are. r²SCAN+rVV10 in our DFT code (PAW, 480 eV, dipole correction) relaxed up to 6 Å on each side of the interface, and the same atoms of each slab alone, for up to three pairs of endings. The values are those of the pair with the highest work of separation less the cost of its two cuts, which is the potential's less what the bare slabs gain in DFT. Band edges are those of the unstrained bulk crystals in HSE06, plus any spin–orbit shift from r²SCAN in VASP, lined up by the atoms' potentials in each slab's middle, and followed to the interface along any field there.", "check_against_measurements": {"summary": "The valence offsets were compared with published measurements on 103 pairs, whatever face was measured, and the conduction offsets on 40, many of them derived from measured gaps. They were 0.91 and 0.93 eV off (root mean square). Half of the valence offsets were within 0.38 eV, but 19 missed by over 1 eV, and the worst by 3.9 eV. Sorted afterwards, those with a face that is said to be made neutral by a partly filled plane, or with a warning of a field, did no better than predicting no change, and those with a gap of over 6 eV were about 1.2 eV off. The work and the dipole are unchecked. About a fifth of the library was added after this comparison: most of its magnets, ordered alloys and semimetals, every crystal of over 24 atoms, and those with Pr, Nd or a noble gas.", "properties": {"valence offset": {"bar": "missed, with a mean error in a change of 0.92 eV, against a bar of 0.35 and 1.76 for predicting no change", "least_change_taken_as_resolved": "0.95 eV"}, "conduction offset": {"bar": "missed, with a mean error in a change of 0.70 eV, against a bar of 0.35 and 1.42 for predicting no change", "least_change_taken_as_resolved": "0.95 eV"}}}, "warnings": ["Nothing tests how far the two crystals would react in time, or whether this interface could be grown. Other faces, endings or oxygen contents can give very different values."], "caution": "Some of these results are doubtful; see the notes after them.", "substrate": {"formula": "Ga2Te5", "space_group": "I4/m", "lattice_lengths_A": [8.016, 8.016, 6.861], "face": "(101)", "cells_in_the_ending": 1, "outer_planes_before_relaxing": "Te, Ga at 0.4 Å, Te at 0.8 Å, Te at 1.7 Å", "on_the_relaxed_bare_face": "each element's outermost atom lies at a depth of 0.0 Å for Te and 1.5 Å for Ga", "hse06_gap_eV": 1.5, "r2scan_rvv10_gap_without_spin_orbit_coupling_eV": 1.18, "spin_orbit_coupling_included": true, "bare_ionisation_energy_eV": 5.47, "bare_electron_affinity_eV": 3.98}, "film": {"formula": "Ca3VN3", "space_group": "Cmcm", "lattice_lengths_A": [8.495, 10.317, 5.046], "face": "(001)", "cells_in_the_ending": 1, "outer_planes_before_relaxing": "Ca₃VN₃, Ca₃VN₃ at 2.5 Å", "on_the_relaxed_bare_face": "each element's outermost atom lies at a depth of 0.0 Å for V, 0.0 Å for Ca and 0.1 Å for N", "note": "The lattice lengths are the unstrained crystal's, and the bare levels the strained film's.", "hse06_gap_eV": 1.91, "r2scan_rvv10_gap_without_spin_orbit_coupling_eV": 1.05, "spin_orbit_coupling_included": false, "bare_ionisation_energy_eV": 4.03, "bare_electron_affinity_eV": 2.12}, "fit": "2 cells of Ca₃VN₃(001) on 2 of Ga₂Te₅(101), with [110] along [1-1-1], in 84.6 Å² and 196 atoms; the film is strained by +0.5% and −4.0% in the plane and +1.3% along its normal", "values": {"valence_offset_eV": -0.38, "conduction_offset_eV": 0.03, "work_of_separation_J_per_m2": 1.12, "shortest_distance_across_A": 2.01, "interface_dipole_eV": -1.83, "alignment": "between types I and II, as the two conduction edges are nearly level"}, "standard_errors": {}, "definitions": {"valence_offset_eV": "The film's valence edge less the substrate's.", "conduction_offset_eV": "The film's conduction edge less the substrate's.", "work_of_separation_J_per_m2": "The energy to part the interface into two relaxed slabs, with the film still strained.", "shortest_distance_across_A": "The shortest distance between an atom of the substrate and one of the film.", "interface_dipole_eV": "How far joining raises the film's levels against the substrate's, from where a common vacuum level puts them."}, "search": ["the learned potential PET-MAD, with D3's dispersion, relaxed 32 placings, and has a work of separation of 1.20 J/m² for this one", "Ga₂Te₅ ends, before relaxing and in one cell of its face, in Te, Ga at 0.4 Å, Te at 0.8 Å, Te at 1.7 Å", "Ca₃VN₃ ends, before relaxing and in one cell of its face, in Ca₃VN₃, Ca₃VN₃ at 2.5 Å"], "other_endings": [], "bonding": "shortest distance across 2.01 Å (N–Ga, the film's atom first); contacts within 1.17 times their covalent radii and 0.7 Å of both atoms' shortest: N–Ga 1.2 per nm² at 2.01 Å, V–Te 2.4 per nm² at 2.62–2.70 Å, Ca–Ga 3.5 per nm² at 3.09–3.23 Å, Ca–Te 8.3 per nm² at 3.12–3.65 Å", "structure": {"cell_A": [[6.626, 0.0, 0.0], [-3.073, 12.766, 0.0], [0.0, 0.0, 60.48]], "symbols": "Te Ga Te Te Te Ga Te Te Ga Te Te Te Ga Te Te Ga Te Te Te Ga Te Te Ga Te Te Te Ga Te Te Ga Te Te Te Ga Te Te Ga Te Te Te Ga Te Te Ga Te Te Te Ga Te Te Ga Te Te Te Ga Te Te Ga Te Te Te Ga Te Te Ga Te Te Te Ga Te Ca Ca Ca V N N N Ca Ca Ca V N N N Ca Ca Ca V N N N Ca Ca Ca V N N N Ca Ca Ca V N N N Ca Ca Ca V N N N Ca Ca Ca V N N N Ca Ca Ca V N N N Ca Ca Ca V N N N Ca Ca Ca V N N N Ca Ca Ca V N N N Ca Ca Ca V N N N Ca Ca Ca V N N N Ca Ca Ca V N N N Ca Ca Ca V N N N Ca Ca Ca V N N N Ca Ca Ca V N N N Ca Ca Ca V N N N", "substrate_atoms": 70, "positions_from_the_learned_potential_A": [[3.45, 4.49, 6.59], [2.31, 2.76, 8.02], [-0.08, 1.8, 7.58], [-0.99, 4.57, 8.38], [3.33, 0.95, 9.61], [0.71, 0.62, 9.84], [1.69, 4.56, 10.25], [-0.24, 1.68, 12.08], [0.72, 5.58, 12.5], [4.73, 5.31, 12.84], [2.26, 1.71, 13.8], [1.55, 4.5, 14.77], [5.57, 4.23, 15.11], [4.75, 1.75, 15.52], [4.61, 5.36, 17.3], [3.79, 2.88, 17.71], [1.18, 2.61, 18.05], [0.48, 5.4, 19.02], [4.63, 1.8, 19.98], [2.02, 1.53, 20.32], [2.98, 5.43, 20.74], [1.05, 2.67, 22.51], [0.24, 0.18, 22.93], [-0.6, 6.29, 23.26], [3.55, 2.7, 24.23], [2.85, 5.49, 25.19], [0.24, 5.22, 25.53], [-0.57, 2.73, 25.95], [-0.68, 6.44, 27.63], [5.08, 3.98, 28.08], [2.46, 3.75, 28.63], [6.15, 0.54, 30.68], [-0.75, 3.35, 30.63], [2.98, 3.08, 31.2], [2.77, 0.46, 30.76], [-1.4, 10.87, 6.59], [4.09, 9.14, 8.02], [1.7, 8.18, 7.58], [0.78, 10.95, 8.38], [-1.52, 7.33, 9.61], [2.49, 7.0, 9.84], [3.46, 10.94, 10.25], [1.53, 8.06, 12.08], [2.5, 11.96, 12.5], [-0.12, 11.69, 12.84], [4.03, 8.1, 13.8], [3.33, 10.89, 14.77], [0.72, 10.61, 15.11], [-0.1, 8.13, 15.52], [-0.24, 11.75, 17.3], [-1.06, 9.26, 17.71], [2.96, 8.99, 18.05], [2.26, 11.78, 19.02], [-0.22, 8.19, 19.98], [3.79, 7.91, 20.32], [-1.87, 11.81, 20.74], [2.83, 9.05, 22.51], [2.02, 6.57, 22.93], [1.18, 12.68, 23.26], [-1.3, 9.08, 24.23], [-2.0, 11.87, 25.19], [2.02, 11.6, 25.53], [1.2, 9.12, 25.95], [4.18, 0.01, 27.62], [-0.03, 10.51, 27.9], [-2.27, 10.1, 29.17], [1.83, 6.42, 29.32], [1.34, 9.46, 31.1], [-1.25, 8.9, 31.27], [4.56, 6.39, 30.76], [1.25, 4.53, 53.89], [4.7, 4.08, 53.81], [2.47, 1.31, 53.81], [6.09, 0.75, 53.88], [-2.19, 12.39, 53.76], [-0.13, 2.49, 53.81], [1.4, 12.74, 53.81], [-2.02, 12.26, 51.34], [1.28, 12.7, 51.37], [-0.12, 2.61, 51.36], [2.87, 3.26, 51.4], [1.45, 4.38, 51.39], [2.49, 1.52, 51.36], [4.49, 4.01, 51.36], [1.3, 4.49, 48.86], [4.65, 4.05, 48.86], [2.5, 1.35, 48.86], [6.11, 0.73, 48.86], [-2.16, 12.37, 48.86], [-0.12, 2.47, 48.86], [1.42, 12.72, 48.85], [-2.01, 12.26, 46.3], [1.26, 12.71, 46.3], [-0.13, 2.63, 46.3], [2.88, 3.26, 46.3], [1.45, 4.38, 46.3], [2.48, 1.51, 46.3], [4.5, 4.02, 46.3], [1.3, 4.49, 43.74], [4.65, 4.05, 43.74], [2.5, 1.35, 43.74], [6.11, 0.73, 43.74], [-2.16, 12.37, 43.75], [-0.12, 2.47, 43.74], [1.42, 12.72, 43.74], [-2.01, 12.26, 41.19], [1.26, 12.71, 41.19], [-0.13, 2.63, 41.19], [2.88, 3.26, 41.19], [1.45, 4.38, 41.18], [2.48, 1.51, 41.19], [4.5, 4.02, 41.19], [1.3, 4.49, 38.63], [4.65, 4.05, 38.63], [2.5, 1.35, 38.63], [6.11, 0.73, 38.63], [-2.16, 12.37, 38.63], [-0.12, 2.47, 38.63], [1.42, 12.72, 38.63], [-2.0, 12.22, 36.16], [1.26, 12.7, 36.16], [-0.1, 2.63, 36.15], [2.88, 3.27, 36.13], [1.45, 4.39, 36.14], [2.48, 1.53, 36.17], [4.5, 4.02, 36.13], [1.23, 4.55, 33.41], [4.67, 4.06, 33.65], [2.45, 1.4, 33.73], [6.15, 0.76, 33.37], [-2.21, 12.43, 33.83], [-0.07, 2.45, 33.78], [4.6, 0.05, 33.83], [-0.29, 10.92, 53.89], [3.16, 10.47, 53.81], [0.94, 7.69, 53.81], [4.55, 7.13, 53.88], [-0.65, 6.01, 53.76], [-1.66, 8.88, 53.81], [2.94, 6.35, 53.81], [-0.49, 5.88, 51.34], [2.81, 6.32, 51.37], [-1.66, 9.0, 51.36], [1.34, 9.64, 51.4], [-0.08, 10.76, 51.39], [0.96, 7.9, 51.36], [2.96, 10.39, 51.36], [-0.24, 10.87, 48.86], [3.12, 10.43, 48.86], [0.97, 7.74, 48.86], [4.58, 7.11, 48.86], [-0.62, 5.99, 48.86], [-1.66, 8.86, 48.86], [2.96, 6.34, 48.85], [-0.47, 5.87, 46.3], [2.8, 6.33, 46.3], [-1.67, 9.01, 46.3], [1.34, 9.64, 46.3], [-0.08, 10.77, 46.3], [0.95, 7.9, 46.3], [2.96, 10.4, 46.3], [-0.24, 10.87, 43.74], [3.12, 10.43, 43.74], [0.97, 7.74, 43.74], [4.58, 7.11, 43.74], [-0.62, 5.99, 43.75], [-1.66, 8.86, 43.74], [2.96, 6.34, 43.74], [-0.47, 5.87, 41.19], [2.8, 6.33, 41.19], [-1.67, 9.01, 41.19], [1.34, 9.64, 41.19], [-0.08, 10.77, 41.18], [0.95, 7.9, 41.19], [2.96, 10.4, 41.19], [-0.24, 10.87, 38.63], [3.12, 10.43, 38.63], [0.97, 7.74, 38.63], [4.58, 7.11, 38.63], [-0.62, 5.99, 38.63], [-1.66, 8.86, 38.63], [2.96, 6.34, 38.63], [-0.46, 5.85, 36.16], [2.8, 6.3, 36.15], [-1.61, 9.0, 36.05], [1.35, 9.64, 36.09], [-0.07, 10.76, 36.13], [0.92, 7.91, 36.11], [3.0, 10.34, 36.08], [-0.23, 11.14, 33.32], [3.11, 10.52, 33.59], [0.95, 7.74, 33.64], [4.52, 7.07, 33.27], [-0.71, 6.08, 33.81], [-1.67, 8.91, 33.26], [2.99, 6.41, 33.78]], "relaxed_positions_A": [[3.45, 4.49, 6.59], [2.31, 2.76, 8.02], [-0.08, 1.8, 7.58], [-0.99, 4.57, 8.38], [3.33, 0.95, 9.61], [0.71, 0.62, 9.84], [1.69, 4.56, 10.25], [-0.24, 1.68, 12.08], [0.72, 5.58, 12.5], [4.73, 5.31, 12.84], [2.26, 1.71, 13.8], [1.55, 4.5, 14.77], [5.57, 4.23, 15.11], [4.75, 1.75, 15.52], [4.61, 5.36, 17.3], [3.79, 2.88, 17.71], [1.18, 2.61, 18.05], [0.48, 5.4, 19.02], [4.63, 1.8, 19.98], [2.02, 1.53, 20.32], [2.98, 5.43, 20.74], [1.05, 2.67, 22.51], [0.24, 0.18, 22.93], [-0.6, 6.29, 23.26], [3.55, 2.7, 24.23], [2.85, 5.49, 25.19], [0.24, 5.22, 25.53], [-0.57, 2.73, 25.95], [-0.71, 6.43, 27.65], [5.09, 3.95, 28.09], [2.46, 3.76, 28.56], [6.15, 0.46, 30.69], [-0.74, 3.29, 30.6], [2.96, 3.05, 31.12], [2.79, 0.43, 30.72], [-1.4, 10.87, 6.59], [4.09, 9.14, 8.02], [1.7, 8.18, 7.58], [0.78, 10.95, 8.38], [-1.52, 7.33, 9.61], [2.49, 7.0, 9.84], [3.46, 10.94, 10.25], [1.53, 8.06, 12.08], [2.5, 11.96, 12.5], [-0.12, 11.69, 12.84], [4.03, 8.1, 13.8], [3.33, 10.89, 14.77], [0.72, 10.61, 15.11], [-0.1, 8.13, 15.52], [-0.24, 11.75, 17.3], [-1.06, 9.26, 17.71], [2.96, 8.99, 18.05], [2.26, 11.78, 19.02], [-0.22, 8.19, 19.98], [3.79, 7.91, 20.32], [-1.87, 11.81, 20.74], [2.83, 9.05, 22.51], [2.02, 6.57, 22.93], [1.18, 12.68, 23.26], [-1.3, 9.08, 24.23], [-2.0, 11.87, 25.19], [2.02, 11.6, 25.53], [1.2, 9.12, 25.95], [4.18, 0.02, 27.61], [0.11, 10.46, 28.05], [-2.26, 10.1, 29.12], [1.83, 6.41, 29.33], [1.32, 9.46, 30.98], [-1.31, 8.91, 31.26], [4.51, 6.39, 30.77], [1.22, 4.53, 53.93], [4.67, 4.07, 53.85], [2.44, 1.3, 53.84], [6.06, 0.74, 53.91], [-2.22, 12.38, 53.8], [-0.16, 2.49, 53.84], [1.37, 12.73, 53.85], [-2.05, 12.26, 51.38], [1.25, 12.69, 51.4], [-0.15, 2.6, 51.4], [2.85, 3.25, 51.43], [1.42, 4.37, 51.42], [2.46, 1.51, 51.39], [4.46, 4.0, 51.39], [1.27, 4.48, 48.89], [4.62, 4.04, 48.89], [2.47, 1.35, 48.89], [6.08, 0.72, 48.89], [-2.19, 12.36, 48.89], [-0.15, 2.47, 48.89], [1.39, 12.71, 48.89], [-2.04, 12.25, 46.33], [1.23, 12.7, 46.33], [-0.16, 2.62, 46.33], [2.85, 3.25, 46.33], [1.42, 4.38, 46.33], [2.45, 1.51, 46.34], [4.47, 4.01, 46.34], [1.27, 4.48, 43.78], [4.62, 4.04, 43.78], [2.47, 1.35, 43.78], [6.08, 0.72, 43.78], [-2.19, 12.36, 43.78], [-0.15, 2.47, 43.78], [1.39, 12.71, 43.78], [-2.04, 12.25, 41.22], [1.23, 12.7, 41.22], [-0.16, 2.62, 41.22], [2.85, 3.25, 41.22], [1.42, 4.38, 41.22], [2.45, 1.51, 41.23], [4.47, 4.01, 41.22], [1.27, 4.48, 38.67], [4.62, 4.04, 38.67], [2.47, 1.35, 38.67], [6.08, 0.72, 38.66], [-2.19, 12.36, 38.67], [-0.15, 2.47, 38.66], [1.39, 12.71, 38.66], [-2.0, 12.2, 36.15], [1.24, 12.68, 36.16], [-0.12, 2.6, 36.15], [2.85, 3.25, 36.11], [1.44, 4.37, 36.16], [2.46, 1.51, 36.18], [4.48, 3.99, 36.14], [1.22, 4.51, 33.41], [4.65, 4.02, 33.61], [2.44, 1.38, 33.67], [6.13, 0.73, 33.38], [-2.22, 12.41, 33.82], [-0.1, 2.42, 33.78], [4.59, 0.04, 33.85], [-0.32, 10.91, 53.93], [3.13, 10.46, 53.85], [0.91, 7.69, 53.84], [4.52, 7.12, 53.91], [-0.68, 6.0, 53.8], [-1.69, 8.87, 53.84], [2.91, 6.34, 53.85], [-0.51, 5.87, 51.38], [2.78, 6.31, 51.4], [-1.69, 8.99, 51.4], [1.31, 9.63, 51.43], [-0.11, 10.76, 51.42], [0.93, 7.89, 51.39], [2.93, 10.39, 51.39], [-0.27, 10.87, 48.89], [3.09, 10.42, 48.89], [0.94, 7.73, 48.89], [4.55, 7.1, 48.89], [-0.65, 5.98, 48.89], [-1.69, 8.85, 48.89], [2.93, 6.33, 48.89], [-0.5, 5.86, 46.33], [2.77, 6.32, 46.33], [-1.7, 9.0, 46.33], [1.31, 9.63, 46.33], [-0.11, 10.76, 46.33], [0.92, 7.89, 46.34], [2.93, 10.4, 46.34], [-0.27, 10.87, 43.78], [3.09, 10.42, 43.78], [0.94, 7.73, 43.78], [4.55, 7.1, 43.78], [-0.65, 5.98, 43.78], [-1.69, 8.85, 43.78], [2.93, 6.33, 43.78], [-0.5, 5.86, 41.22], [2.77, 6.32, 41.22], [-1.7, 9.0, 41.22], [1.31, 9.63, 41.22], [-0.11, 10.76, 41.22], [0.92, 7.89, 41.23], [2.93, 10.4, 41.22], [-0.27, 10.87, 38.67], [3.09, 10.42, 38.67], [0.94, 7.73, 38.67], [4.55, 7.1, 38.66], [-0.65, 5.98, 38.67], [-1.69, 8.85, 38.66], [2.93, 6.33, 38.66], [-0.48, 5.83, 36.16], [2.77, 6.3, 36.15], [-1.63, 8.97, 36.03], [1.33, 9.62, 36.06], [-0.09, 10.74, 36.16], [0.89, 7.89, 36.1], [2.98, 10.33, 36.08], [-0.24, 11.11, 33.29], [3.1, 10.49, 33.54], [0.93, 7.73, 33.58], [4.5, 7.04, 33.31], [-0.73, 6.04, 33.81], [-1.66, 8.91, 33.25], [2.96, 6.37, 33.79]], "largest_force_eV_per_A": 0.072}, "notes_on_the_results": {"warnings": ["The slab of Ca₃VN₃ carries a field, by which its levels are put 0.16 eV lower at the interface than in its middle. The values are less sure for that.", "Alone, the slab of Ca₃VN₃ has states deep in its gap, as a face that isn't fully reconstructed does. Its bare levels, the dipole and the work may therefore be far from a real surface's, and so may the line-up where the crystals hardly bond.", "The joined cell has next to no gap in r²SCAN, so the offsets depend on how the states there are filled.", "The joined cell has rearranged, moving an atom of Te in Ga₂Te₅ by 1.4 Å, and another search could end elsewhere."]}, "run_times": ["structure search with the learned potential PET-MAD and D3 (196 atoms): 269 s on 16 vCPUs (AMD EPYC).", "r²SCAN+rVV10 potentials and edges of a bulk crystal in our DFT code, 2 runs (7 to 14 atoms): 5 to 7 s each on 16 vCPUs (AMD EPYC, Intel Xeon).", "HSE06 band edges of a bulk crystal in our DFT code, 2 runs (7 to 14 atoms): 8 to 10 s each on 16 vCPUs (AMD EPYC).", "r²SCAN+rVV10 relaxation of a slab in our DFT code, 2 runs (70 to 196 atoms): 83 to 3,981 s each on 16 vCPUs (AMD EPYC, Intel Xeon).", "r²SCAN+rVV10 single point of a slab in our DFT code, 2 runs (70 to 196 atoms): 104 to 597 s each on 16 vCPUs (AMD EPYC, Intel Xeon).", "r²SCAN+rVV10 relaxation of a slab in our DFT code (126 atoms): 1,536 s on 16 vCPUs (Intel Xeon).", "r²SCAN+rVV10 single point of a slab in our DFT code (126 atoms): 450 s on 16 vCPUs (Intel Xeon)."]}